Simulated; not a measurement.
{"series": "On bare anatase TiO₂(101), M(CH₃)₃ converts the oxide: one Ti atom leaves with CH₃ ligands, and the rest of the reagent stays", "what_changes": "the central atom M", "about": "These values are gathered from the members' own records, and the series may have further members that aren't given here. A pair of members is compared in the methods that have both. The methods disagree on it if two put it in opposite orders, each by more than any stated margin, and it's otherwise too close to tell if one is within that margin. Signs are counted likewise. A percentage is null where the mean size is within the margin. Agreement between methods doesn't show that they're right.", "quantities": [{"quantity": "the energy of the conversion, in eV", "methods_and_checks": ["A model of a step in thermal atomic layer etching. Materials and reagents are varied systematically, so this pair needn't be a known or workable etch. Each value is the energy of its equation's right side less the left, so a large positive one is a very unfavourable step. What isn't in square brackets is a gas. Each gas is the one written molecule, though some would condense or form dimers, as those of Al and Ga do strongly. A conversion counts from the free reagent and the bare surface, so it includes the binding of all that stays. The merely adsorbed reagent may lie far lower, so a negative value doesn't show that the oxide is etched. Plane-wave PAW DFT, with no zero-point terms. Learned potentials proposed the structures, r²SCAN+rVV10 converged them, and any other method is a single point on those. RPBE has no dispersion term, so can put a state that dispersion binds, as it does a large adsorbed molecule, far too high. This sort of step hasn't been checked against measurements on surfaces. With two or more ligands on the atom, one search alone can miss a far lower form. "], "members": [{"member": "Al", "note": "[surface] + 2 Al(CH₃)₃ → [converted surface, 2 CH₃] + Ti(CH₃)₄. By a learned potential, the surface with 2 Al in place of its Ti atom, and 2 CH₃ adsorbed is metastable by about 0.8 eV.", "r²SCAN+rVV10": -1.47, "HSE06-D3(BJ)": -1.46, "rev-vdW-DF2": -0.97, "RPBE": -0.02, "ωB97M-V": -1.59}, {"member": "Ga", "note": "[surface] + 2 Ga(CH₃)₃ → [converted surface, 2 CH₃] + Ti(CH₃)₄. By a learned potential, the surface with 2 Ga in place of its Ti atom, and 2 CH₃ adsorbed is metastable by about 0.2 eV.", "r²SCAN+rVV10": 2.02, "HSE06-D3(BJ)": 2.08, "rev-vdW-DF2": 2.53, "RPBE": 3.47, "ωB97M-V": 1.98}, {"member": "In", "note": "[surface] + 2 In(CH₃)₃ → [converted surface, 2 CH₃] + Ti(CH₃)₄. By a learned potential, the surface with 2 In in place of its Ti atom, and 2 CH₃ adsorbed is metastable by about 0.5 eV.", "r²SCAN+rVV10": 1.72, "HSE06-D3(BJ)": 1.86, "rev-vdW-DF2": 2.41, "RPBE": 3.49, "ωB97M-V": 1.76}], "agreement": {"margin": 0.03, "all methods but RPBE": {"on_each_member's_sign": {"agree": 3, "disagree": 0}, "on_each_pair's_order": {"agree": 3, "disagree": 0}}, "all methods": {"on_each_member's_sign": {"agree": 2, "disagree": 0, "too_close_to_tell": 1}, "on_each_pair's_order": {"agree": 2, "disagree": 0, "too_close_to_tell": 1}}, "HSE06-D3(BJ) against r²SCAN+rVV10": {"on_each_member's_sign": {"agree": 3, "disagree": 0}, "on_each_pair's_order": {"agree": 3, "disagree": 0}, "mean_difference": 0.07, "mean_absolute_difference_as_percent_of_the_mean_size": 4.0, "mean_absolute_difference_in_changes_between_members_as_percent_of_their_mean_size": 3.7}, "rev-vdW-DF2 against r²SCAN+rVV10": {"on_each_member's_sign": {"agree": 3, "disagree": 0}, "on_each_pair's_order": {"agree": 3, "disagree": 0}, "mean_difference": 0.567, "mean_absolute_difference_as_percent_of_the_mean_size": 32.6, "mean_absolute_difference_in_changes_between_members_as_percent_of_their_mean_size": 5.4}, "ωB97M-V against r²SCAN+rVV10": {"on_each_member's_sign": {"agree": 3, "disagree": 0}, "on_each_pair's_order": {"agree": 3, "disagree": 0}, "mean_difference": -0.04, "mean_absolute_difference_as_percent_of_the_mean_size": 3.8, "mean_absolute_difference_in_changes_between_members_as_percent_of_their_mean_size": 4.6}, "RPBE against r²SCAN+rVV10": {"on_each_member's_sign": {"agree": 2, "disagree": 0, "too_close_to_tell": 1}, "on_each_pair's_order": {"agree": 2, "disagree": 0, "too_close_to_tell": 1}, "mean_difference": 1.56, "mean_absolute_difference_as_percent_of_the_mean_size": 89.6, "mean_absolute_difference_in_changes_between_members_as_percent_of_their_mean_size": 9.2}}}]}